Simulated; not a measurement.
{"film": "amorphous Ga–Zn oxide (Ga:Zn = 1:1)", "defect": "an oxygen vacancy", "series": "Oxygen vacancies in amorphous Ga–Zn oxide (Ga:Zn = 1:1), from site to site", "method": "Plane-wave PAW DFT in our DFT code, at the one k-point (¼, ¼, ¼) and at the film's own fixed lattice. r²SCAN found the structures, with the middle of a smooth cutoff at 330 eV in the searches and then at 540 eV. HSE06, DD-PBE0 and HISS are single points at those structures, at 510 eV. DD-PBE0 has 1/ε∞ = 0.306 of exact exchange, by the film's calculated ε∞, and HISS is a double range-separated hybrid. An even number of electrons was relaxed without spin, and then tested for a lower magnetic state in r²SCAN, but in the hybrids only at saddles with a narrow gap. \"HSE06, relaxed\" is no single point, but has each structure converged again in HSE06. At each charge DFT relaxed starting structures about the site, and for a full shell that stayed there a learned potential proposed more. The lowest form at the site was taken, which needn't be the lowest in the cell. Where hops were searched, it then settled, step by step, into any lower minimum that it reaches with its electrons kept, either over less than 0.2 eV or, if that minimum is no hop away, by a way no higher than its lowest hop. Values are for the settled form unless they say otherwise. A vacancy lies at that O site of the perfect film which is left over when all O are matched to those by the least movement, so it can move while trapped electrons stay on some of the same metals. An ionised one often settles at another site, and its main level then includes that move. Annealing, which wasn't done, would let an ionised one find lower sites and the glass close up further about it, and so raise its levels. A hop moves an O or H by over 1.5 Å to another site, or changes what an H is bonded to. It keeps any trapped electrons at every minimum and saddle on its way, and in r²SCAN has a barrier back of at least 0.15 eV. Its barrier is r²SCAN's highest saddle over the start, with no zero-point energy or correction for images. Where it has several, those within 0.1 eV of that one were tested too, and some lower ones, as where its prefactor is large. Its rate adds the waiting time over any of them that lengthens the wait by a quarter or more in some method. An untested one may still be the slowest. A rate is along that one way, and counts no time in any minimum but the start. A hop's end may fall further. A single hop may be undone, so these aren't the activation energies of diffusion. Climbing-image nudged elastic bands (NEBs) ran towards the likeliest neighbouring minima. A saddle was sought at each hump, and any that converged was relaxed down both sides, until saddles, or NEBs with no hump, joined the two ends, or a few rounds had run. The lowest hops found are given, with each sort of end in turn. Rates are from harmonic transition-state theory with quantum modes and no thermal expansion, times Skodje and Truhlar's tunnelling factor for a parabolic barrier. A prefactor is one saddle's rate divided by exp(−barrier/kT), so it includes the zero-point energy, which the barrier leaves out. Every method's rate has r²SCAN's prefactor, in which any other mode within 15 cm⁻¹ of zero counts as 15. The modes are the whole cell's, at the lower cutoff. Structures and charges are r²SCAN's. In, Ga and Zn count as bonded to O within 2.65, 2.35 and 2.5 Å, and to H within 2.45, 2.2 and 2.25. A bond to O is broken or made if it passes that by 0.15 Å on both sides. Coordinates are in Å from the O, the vacant site, the H or the middle of two H.", "film's_making": "The film is modelled by 8 cubic, periodic and stoichiometric cells of 162 atoms, with no surface and no hydrogen of their own. A learned potential cooled each from a melt, at 10 K/ps from 1,900 to 700 K, at no pressure. r²SCAN relaxed the cells to zero pressure, though a cube keeps a shear stress of about 1 GPa, and aged them: it put a vacancy (neutral, and +2) or a proton at each O, or a hydride beside each metal atom, relaxed, undid that and relaxed again, and kept any form that was over 0.04 eV lower with no O–O or metal–metal bond. A wider search can still find lower ones. A sputtered or ALD film isn't made so, and its structure may differ.", "known_errors": "At 34 sites r²SCAN's search was repeated with twice the effort and another seed. Of their 50 lowest barriers, 37 stayed within 0.05 eV. The rest moved by a median of 24%, and three several-fold, mostly as the defect began in another form. At the full cutoff and with opposite finite differences, 12 hops' r²SCAN prefactors moved by 0.08 of a decade (root mean square; 20%), but the harmonic approximation itself wasn't tested. Converged again in cells eight times as large, in r²SCAN at the lower cutoff, 61 barriers moved by 0.10 eV (root mean square; 12% of their mean), and most where the defect rearranges the film widely. Nine more had saddles whose filled level lay over r²SCAN's conduction edge or within 0.3 eV of it, and at least four of those ionised. Even with their electrons kept at the defect, the nine fell by 25% on average (17% in HSE06 at those structures), and two by over 75%. At the same structures, 31 r²SCAN barriers differed in VASP by 0.05 eV (root mean square; 6%). Against the RPA at the same structures, 36 barriers of defects with H were on average 12% lower in r²SCAN, and 7 to 8% in HSE06 and DD-PBE0, while HISS's scattered by 12%. For 24 of bare vacancies, the root mean square difference was 5% in HSE06 and DD-PBE0, 10% in r²SCAN and 14% in HISS. ", "lab_check": "We found no measured barrier or rate that is known to be this defect's, so these values are unchecked. Models of films' anneals and transistors' drift that were built on like calculations have missed their tests against measurements.", "cell": {"atoms": "Ga36 Zn36 O90", "side_Å": 12.7, "film's_density_g/cm³": 5.17}, "site": "cell 5, site 85 (Ga2Zn), an O that was chosen at random, apart from its cell's others", "charges": [{"charge": "+2", "start": {"vacant_O_site_in_the_perfect_film": {"its_metals_(and_how_many_O_each_has)": "Ga at 1.81 Å (4 O), Ga at 1.85 Å (5 O), Zn at 1.96 Å (5 O)", "Bader_charge_e": -1.3, "electron's_potential_energy_over_the_mean_at_O_eV": 0.19}}, "search": "12 relaxations at neighbouring places, 36 NEBs and 39 saddles", "hops": [{"hop": "the vacancy moves", "saddles_on_the_way": 3, "at_the_highest": "a rearrangement on the way", "film's_change": {"furthest_move": "O by 2.33 Å", "move_over_0.5_Å": "11 O, 5 Zn and 2 Ga", "bonds_broken": "4 Ga–O and 4 Zn–O", "bonds_made": "2 Ga–O and 10 Zn–O"}, "saddle": {"its_unstable_mode_moves_most": "Ga", "moving_O's_metals": "Ga at 1.83 Å (4 O), Ga at 1.84 Å (4 O), Zn at 2.44 Å (5 O)", "atoms_within_3.5_Å_of_the_moving_O_xyz": "O 0.00 0.00 0.00; Ga 1.24 1.31 0.35; Ga -0.64 -0.35 -1.69; Zn -1.21 1.15 1.78; Ga -0.50 -2.06 1.50; O -2.08 -1.76 0.54; O 0.70 1.72 2.08; O -0.75 -0.57 2.70; O 0.19 0.97 -2.69; O 2.83 0.12 0.85; O -2.27 0.40 -2.01; O -0.46 -2.18 -2.23; O 1.39 -2.02 2.05; O 2.45 1.81 -1.02; O -3.01 1.23 0.84; Zn 1.11 -0.23 3.20", "imaginary_wavenumber_cm⁻¹": 79}, "end": {"metals_about_the_emptied_site": "Ga2Zn"}, "end_over_the_start_eV": {"r²SCAN": 0.37, "HSE06": 0.42, "DD-PBE0": 0.43, "HISS": 0.53, "HSE06, relaxed": 0.41}, "barrier_eV": {"r²SCAN": 0.65, "HSE06": 0.75, "DD-PBE0": 0.82, "HISS": 0.97, "HSE06, relaxed": 0.75}, "barrier's_range_across_methods": {"eV": 0.31, "percent_of_their_mean": 40}, "zero-point_change_eV": -0.06, "other_saddles_that_slow_it": [{"over_r²SCAN's_highest_eV": {"r²SCAN": -0.01, "HSE06": -0.01, "DD-PBE0": -0.02, "HISS": 0.03}, "imaginary_wavenumber_cm⁻¹": 66, "zero-point_change_eV": -0.1, "prefactor_THz": {"100 °C": 60.0, "250 °C": 38.0, "400 °C": 32.0}}], "rates": {"100 °C": {"prefactor_THz": 24.0, "log10_of_the_rate_per_second": {"r²SCAN": 4.4, "HSE06": 3.2, "DD-PBE0": 2.2, "HISS": 0.0, "HSE06, relaxed": 3.1}, "range_in_decades": 4.4}, "250 °C": {"prefactor_THz": 18.0, "log10_of_the_rate_per_second": {"r²SCAN": 6.8, "HSE06": 5.9, "DD-PBE0": 5.3, "HISS": 3.7, "HSE06, relaxed": 5.9}, "range_in_decades": 3.2}, "400 °C": {"prefactor_THz": 16.0, "log10_of_the_rate_per_second": {"r²SCAN": 8.1, "HSE06": 7.4, "DD-PBE0": 6.9, "HISS": 5.7, "HSE06, relaxed": 7.4}, "range_in_decades": 2.5}}, "notes": ["Its rates count the other saddle given too, while the barrier and the prefactor beside them are those of r²SCAN's highest alone. A height over it is from single points at both saddles, as the search left them, with spin tested only at a narrow gap. Relaxed HSE06 takes HSE06's."]}, {"hop": "the vacancy moves", "saddles_on_the_way": 11, "film's_change": {"furthest_move": "O by 2.28 Å", "move_over_0.5_Å": "9 O, 7 Zn and 3 Ga", "bonds_broken": "4 Ga–O and 8 Zn–O", "bonds_made": "6 Ga–O and 13 Zn–O"}, "saddle": {"its_unstable_mode_moves_most": "O", "moving_O's_metals": "Ga at 1.83 Å (5 O), Ga at 2.02 Å (6 O)", "atoms_within_3.5_Å_of_the_moving_O_xyz": "O 0.00 0.00 0.00; Ga -1.20 0.25 -1.35; Ga -0.87 -1.39 1.17; Ga 0.20 2.46 0.18; O -2.46 -0.74 0.18; O -0.30 1.97 -1.74; O -0.53 -0.23 2.70; Zn 0.46 -2.45 -1.24; Ga 2.36 -1.38 0.91; O 2.61 0.40 1.25; O -1.11 -1.49 -2.28; Zn 1.23 0.66 2.61; O 0.94 -2.15 1.83; O 0.11 2.32 2.07; O 2.32 -1.91 -0.84; O 1.95 2.48 -0.62; O -0.92 -3.11 0.02; Ga 1.47 1.88 -2.40", "imaginary_wavenumber_cm⁻¹": 138}, "end": {"metals_about_the_emptied_site": "GaZn3"}, "end_over_the_start_eV": {"r²SCAN": 0.57, "HSE06": 0.58, "DD-PBE0": 0.55, "HISS": 0.67, "HSE06, relaxed": 0.58}, "barrier_eV": {"r²SCAN": 1.51, "HSE06": 1.67, "DD-PBE0": 1.76, "HISS": 2.05, "HSE06, relaxed": 1.68}, "barrier's_range_across_methods": {"eV": 0.54, "percent_of_their_mean": 31}, "zero-point_change_eV": -0.11, "rates": {"100 °C": {"prefactor_THz": 25.0, "log10_of_the_rate_per_second": {"r²SCAN": -6.9, "HSE06": -9.2, "DD-PBE0": -10.4, "HISS": -14.3, "HSE06, relaxed": -9.3}, "range_in_decades": 7.3}, "250 °C": {"prefactor_THz": 14.0, "log10_of_the_rate_per_second": {"r²SCAN": -1.4, "HSE06": -3.0, "DD-PBE0": -3.8, "HISS": -6.6, "HSE06, relaxed": -3.0}, "range_in_decades": 5.2}, "400 °C": {"prefactor_THz": 11.0, "log10_of_the_rate_per_second": {"r²SCAN": 1.8, "HSE06": 0.5, "DD-PBE0": -0.2, "HISS": -2.3, "HSE06, relaxed": 0.5}, "range_in_decades": 4.1}}}, {"hop": "the vacancy moves", "saddles_on_the_way": 8, "film's_change": {"furthest_move": "Zn by 1.86 Å", "move_over_0.5_Å": "9 Zn, 13 O and 3 Ga", "bonds_broken": "4 Ga–O and 11 Zn–O", "bonds_made": "3 Ga–O and 16 Zn–O"}, "saddle": {"its_unstable_mode_moves_most": "O", "moving_O's_metals": "Ga at 1.87 Å (4 O), Ga at 1.87 Å (4 O), Zn at 2.13 Å (5 O)", "atoms_within_3.5_Å_of_the_moving_O_xyz": "O 0.00 0.00 0.00; Ga 0.97 0.22 -1.58; Ga -1.84 0.10 0.31; Zn 0.51 1.04 1.78; Ga 1.55 -1.70 0.63; O 2.28 -0.84 -0.91; O -1.52 0.05 2.17; O 1.80 -0.36 2.02; O -0.29 0.68 -2.84; O -2.65 -0.49 -1.27; O -2.47 1.82 0.45; O 2.00 1.76 -2.05; Zn -0.67 -1.99 -2.63; O 2.35 2.22 1.29", "imaginary_wavenumber_cm⁻¹": 66}, "end": {"metals_about_the_emptied_site": "Ga3Zn"}, "end_over_the_start_eV": {"r²SCAN": 1.69, "HSE06": 1.72, "DD-PBE0": 1.69, "HISS": 1.77, "HSE06, relaxed": 1.72}, "barrier_eV": {"r²SCAN": 1.86, "HSE06": 1.9, "DD-PBE0": 1.89, "HISS": 2.0, "HSE06, relaxed": 1.91}, "barrier's_range_across_methods": {"eV": 0.14, "percent_of_their_mean": 7}, "zero-point_change_eV": -0.05, "other_saddles_that_slow_it": [{"over_r²SCAN's_highest_eV": {"r²SCAN": -0.35, "HSE06": -0.23, "DD-PBE0": -0.13, "HISS": 0.05}, "imaginary_wavenumber_cm⁻¹": 138, "zero-point_change_eV": -0.11, "prefactor_THz": {"100 °C": 25.0, "250 °C": 14.0, "400 °C": 11.0}}], "rates": {"100 °C": {"prefactor_THz": 110.0, "log10_of_the_rate_per_second": {"r²SCAN": -11.0, "HSE06": -11.7, "DD-PBE0": -11.5, "HISS": -14.3, "HSE06, relaxed": -11.8}, "range_in_decades": 3.3}, "250 °C": {"prefactor_THz": 97.0, "log10_of_the_rate_per_second": {"r²SCAN": -3.9, "HSE06": -4.4, "DD-PBE0": -4.4, "HISS": -6.6, "HSE06, relaxed": -4.4}, "range_in_decades": 2.7}, "400 °C": {"prefactor_THz": 92.0, "log10_of_the_rate_per_second": {"r²SCAN": 0.1, "HSE06": -0.4, "DD-PBE0": -0.5, "HISS": -2.3, "HSE06, relaxed": -0.4}, "range_in_decades": 2.4}}, "notes": ["Its rates count the other saddle given too, while the barrier and the prefactor beside them are those of r²SCAN's highest alone. A height over it is from single points at both saddles, as the search left them, with spin tested only at a narrow gap. Relaxed HSE06 takes HSE06's."]}]}, {"charge": "0", "start": {"vacant_O_site_in_the_perfect_film": {"its_metals_(and_how_many_O_each_has)": "Ga at 1.81 Å (4 O), Ga at 1.85 Å (5 O), Zn at 1.96 Å (5 O)", "Bader_charge_e": -1.3, "electron's_potential_energy_over_the_mean_at_O_eV": 0.19}, "trapped_electrons": {"of_the_highest_filled_level": "Ga with 2 O has 19% (and gains 0.85 e), Ga with 3 O has 9% (and gains 0.41 e), Zn with 5 O has 6% (and gains -0.01 e)", "closest_of_those_metals": "Ga–Ga at 2.43 Å, against 3.00 in the perfect film"}}, "search": "13 relaxations at neighbouring places, 18 NEBs and 16 saddles", "ionising": "It can give electrons to the conduction band. In r²SCAN the lowest such way found has its top 1.59 eV over the start. That is only an upper bound, and has no rate, since the band lies well over its true edge at this k-point. That way is lower than any hop that was found at this charge, so in r²SCAN it would probably ionise first.", "hops": [{"hop": "the vacancy moves", "saddles_on_the_way": 1, "film's_change": {"furthest_move": "O by 3.23 Å", "move_over_0.5_Å": "2 O, 3 Zn and 1 Ga", "bonds_broken": "1 Ga–O and 5 Zn–O", "bonds_made": "4 Ga–O and 1 Zn–O"}, "saddle": {"its_unstable_mode_moves_most": "O", "moving_O's_metals": "Ga at 2.04 Å (4 O), Zn at 2.08 Å (4 O), Ga at 2.24 Å (5 O), Zn at 2.27 Å (4 O), Ga at 2.30 Å (4 O)", "atoms_within_3.5_Å_of_the_moving_O_xyz": "O 0.00 0.00 0.00; Ga 1.92 -0.01 0.69; Zn 0.11 2.05 -0.32; Ga 0.81 -2.02 -0.55; Zn -0.03 -0.17 -2.26; Ga -2.25 0.48 -0.07; O 2.03 1.81 0.27; O -0.67 -1.99 -1.79; O 1.69 -1.10 -2.02; O -2.45 -0.69 1.32; O 0.35 1.74 -2.42; O 2.07 -0.28 2.57; O -0.52 -3.30 0.59; Ga -2.06 -2.48 1.22", "imaginary_wavenumber_cm⁻¹": 377}, "end": {"trapped_electrons": {"of_the_highest_filled_level": "Ga with 3 O has 20% (and gains 0.69 e), Zn with 3 O has 20% (and gains 0.47 e)", "closest_of_those_metals": "Ga–Zn at 2.45 Å, against 3.35 in the perfect film"}, "metals_about_the_emptied_site": "GaZn2"}, "end_over_the_start_eV": {"r²SCAN": -0.08, "HSE06": -0.04, "DD-PBE0": -0.02, "HISS": -0.03, "HSE06, relaxed": -0.04}, "barrier_eV": {"r²SCAN": 2.49, "HSE06": 2.78, "DD-PBE0": 3.03, "HISS": 3.47, "HSE06, relaxed": 2.78}, "barrier's_range_across_methods": {"eV": 0.98, "percent_of_their_mean": 34}, "zero-point_change_eV": -0.14, "rates": {"100 °C": {"prefactor_THz": 2500.0, "log10_of_the_rate_per_second": {"r²SCAN": -18.2, "HSE06": -22.1, "DD-PBE0": -25.5, "HISS": -31.5, "HSE06, relaxed": -22.1}, "range_in_decades": 13.3}, "250 °C": {"prefactor_THz": 1400.0, "log10_of_the_rate_per_second": {"r²SCAN": -8.8, "HSE06": -11.6, "DD-PBE0": -14.0, "HISS": -18.3, "HSE06, relaxed": -11.6}, "range_in_decades": 9.5}, "400 °C": {"prefactor_THz": 1000.0, "log10_of_the_rate_per_second": {"r²SCAN": -3.6, "HSE06": -5.8, "DD-PBE0": -7.6, "HISS": -11.0, "HSE06, relaxed": -5.8}, "range_in_decades": 7.3}}, "notes": ["At the saddle, in HISS, two electrons are unpaired, though the structure was found without spin.", "Its prefactor is unusually large, as the modes are much softer at the saddle. The harmonic rate may be too high."]}, {"hop": "the vacancy moves", "saddles_on_the_way": 1, "film's_change": {"furthest_move": "O by 2.32 Å", "move_over_0.5_Å": "4 O, 2 Zn and 1 Ga", "bonds_broken": "1 Ga–O and 5 Zn–O", "bonds_made": "5 Ga–O and 1 Zn–O"}, "saddle": {"its_unstable_mode_moves_most": "O", "moving_O's_metals": "Ga at 1.77 Å (4 O), Zn at 1.96 Å (4 O), Zn at 2.11 Å (4 O)", "atoms_within_3.5_Å_of_the_moving_O_xyz": "O 0.00 0.00 0.00; Ga 0.49 0.87 -1.46; Zn -1.42 -0.66 1.18; Zn 1.37 -1.16 1.12; O -0.33 -2.25 1.21; Ga 0.97 1.45 2.27; Ga -0.98 -1.53 -2.33; O 0.10 2.62 -1.47; O 0.00 -0.02 -3.13; O 2.76 -1.52 -0.25; O 2.28 0.61 -2.14; O 0.29 -2.68 -1.77; O -2.23 0.82 2.31", "imaginary_wavenumber_cm⁻¹": 234}, "end": {"trapped_electrons": {"of_the_highest_filled_level": "Ga with 3 O has 19% (and gains 0.72 e), Zn with 3 O has 16% (and gains 0.40 e)", "closest_of_those_metals": "Ga–Zn at 2.49 Å, against 3.57 in the perfect film"}, "metals_about_the_emptied_site": "Ga2Zn2"}, "end_over_the_start_eV": {"r²SCAN": 0.55, "HSE06": 0.58, "DD-PBE0": 0.61, "HISS": 0.68, "HSE06, relaxed": 0.58}, "barrier_eV": {"r²SCAN": 2.63, "HSE06": 2.97, "DD-PBE0": 3.24, "HISS": 3.57, "HSE06, relaxed": 2.96}, "barrier's_range_across_methods": {"eV": 0.95, "percent_of_their_mean": 31}, "zero-point_change_eV": -0.08, "rates": {"100 °C": {"prefactor_THz": 1600.0, "log10_of_the_rate_per_second": {"DD-PBE0": -28.5}}, "250 °C": {"prefactor_THz": 1300.0, "log10_of_the_rate_per_second": {"DD-PBE0": -16.1}}, "400 °C": {"prefactor_THz": 1200.0, "log10_of_the_rate_per_second": {"DD-PBE0": -9.2}}}, "notes": ["At the saddle, in r²SCAN, HSE06, HISS and relaxed HSE06, the highest filled level lies over the conduction edge or within 0.3 eV of it, so in a larger cell the band may take its electrons.", "At the saddle, in HISS, two electrons are unpaired, though the structure was found without spin.", "At the saddle, the program warns of gap_may_close in HISS.", "Its prefactor is unusually large, as the modes are much softer at the saddle. The harmonic rate may be too high."]}]}], "note_on_the_runs": "A run of rough relaxations has up to four, with the time of all and the steps of the longest.", "run_times": ["rough r²SCAN relaxations of a search, in our DFT code, 7 runs (161 atoms): 52 to 1,104 s each on 4 vCPUs (AMD EPYC, Intel Xeon).", "rough r²SCAN bands, with their saddles and descents, in our DFT code, 54 runs (161 atoms): 207 to 5,632 s each on 4 vCPUs (AMD EPYC, Intel Xeon).", "r²SCAN saddle search and single point, in our DFT code, 7 runs (161 atoms): 180 to 574 s each on 8 vCPUs (AMD EPYC, Intel Xeon).", "single points in HSE06, DD-PBE0, HISS, with the search for lower states, in our DFT code, 10 runs (161 atoms): 38 to 236 s each on one H100.", "HSE06 saddle search and single point, in our DFT code, 5 runs (161 atoms): 23 to 30 s each on one H100.", "r²SCAN relaxation and single point, in our DFT code, 6 runs (161 atoms): 145 to 573 s each on 8 vCPUs (AMD EPYC, Intel Xeon).", "HSE06 relaxation and single point, in our DFT code, 5 runs (161 atoms): 20 to 28 s each on one H100.", "the whole cell's rough r²SCAN force constants, by finite differences, in our DFT code, 8 runs (161 atoms): 151 to 195 s each on one H100.", "single points in r²SCAN, HSE06, DD-PBE0, HISS, with the search for lower states, in our DFT code, 4 runs (161 atoms): 39 to 71 s each on one H100."]}